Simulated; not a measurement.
{"property": "the segregation of a surface solute to a step, and its effect on the step's energy", "crystal": "fcc Cu", "terrace": "(111)", "step": "the B step (close-packed, with a triangular microfacet)", "guest": "Sb", "series": ["Solutes at the B step (close-packed, with a triangular microfacet) on Cu(111), by the guest", "Sb as a solute at steps, by the surface and its step"], "method": "Plane-wave PAW DFT in VASP 6.6.1, in r²SCAN+rVV10, PBEsol and RPBE, with the datasets Cu and Sb (made for PBE), a cutoff of 400 eV and 0.3 eV of first-order Methfessel–Paxton smearing, from which the energies are extrapolated to none. In rVV10, b is 11.95. PBEsol relaxed the atoms, keeping their symmetry, until no force passed 0.019 eV/Å, with rough real-space projectors and 8 k-points in the whole zone. Each method's energy is a single point on that structure, stretched to the method's own bulk lattice, on 40 k-points in PBEsol and as dense a mesh in the others. The runs have no spin. There is no spin–orbit, zero-point or thermal term. No reconstruction was tried, though some real faces and edges have one. The slab is a (332) vicinal face of 81 atoms, about 5 layers thick with its lowest 39 atoms held, whose terraces are 11.7 Å wide. It has one guest in each 7.6 Å along the steps. The k-mesh is about 1.4 times as dense each way as our usual one. All sites share that cell and k-mesh, and the single points have a dipole correction.", "definitions": "The guest took the place of one Cu atom in the top layer: in the terrace's middle, in the step's edge, or in its foot, which is the lower terrace's first bare row. It was also added against the step, where the next row would begin, and in each sort of hollow in the terrace's middle. Those slabs have one more Cu atom, which is counted at the bulk metal's energy, as if it came from a kink. Deeper sites, kinks and pairs of guests weren't tried, and any of them may lie lower. The binding is the lowest energy in the terrace's middle less the lowest at the step, so a positive one means that the guest gathers at steps. The ratio of occupancies is the Boltzmann factor of that alone, for dilute guests in equilibrium. The change in the step's energy is for moving one guest from the terraces to each 7.6 Å of step. Distances are PBEsol's, with the edge and the terrace's plane taken at the unrelaxed sites, and neighbours' coordinates are along the step, across it towards the lower terrace, and up from the terrace. A change in the work function is from the clean slab's, is converged only to about 0.04 eV, and is left out where a run's density hadn't settled enough for that.", "known_errors": "This method missed our check against 30 observations of whether a guest gathers at steps, which asked it to beat always guessing steps. The sign of r²SCAN+rVV10's binding was right in 27 of the 29 that it was run on, and PBEsol's and RPBE's in 28 of 30, exactly as many as by that guess. Every wrong sign was that of a binding within about 0.06 eV of zero, and r²SCAN+rVV10's for Fe in Pt compared unlike magnetic states. The test is weak: only two of the observed guests stay on terraces, several were seen as rows and not as single atoms, and it doesn't test the binding's size. Those counts are for our usual k-mesh. On a denser one, r²SCAN+rVV10's binding of S on Cu(100) goes from just under zero to 0.02 eV, which makes that sign wrong too. The cell's size is the largest numerical error that we found. In PBEsol tests of guests on Cu, Mo and Ru, terraces about 1.5 times as wide moved the binding by 0.01 to 0.12 eV, which is 5 to 40% of those over 0.1 eV. From five to seven layers, that of Cu in Mo ranged from 0.30 to 0.35 eV. From five to eight, that of In in Cu fell from 0.13 to 0.09 eV, though on a denser k-mesh only from 0.11 to 0.10. Denser meshes moved four guests' bindings by at most 0.02 eV (17%), but that of S on a thinner slab of Cu(100) from 0.03 to 0.06 eV. For 40 guests on Cu and Ag that we chose for their sensitivity to the mesh, one 1.4 times as dense each way as our usual one moved the bindings by a median of 0.03 eV and by at most 0.05 eV, and those over 0.1 eV by 4 to 30%. On Al, a mesh 1.7 times as dense each way as our usual one moved them by up to 0.05 eV, which took that of Ag from 0.25 to 0.20 eV (20%). Relaxing in each method moved those of In and O on Cu, which have no spin, by under 0.01 eV (5%). In r²SCAN+rVV10 it lowered that of Mo in Cu, whose moment differs between methods, by 0.03 eV (19%). Randomly moved starts found no lower site in four cases.", "binding_to_the_step_eV": {"r²SCAN+rVV10": 0.42, "PBEsol": 0.38, "RPBE": 0.33}, "agreement": "The methods agree on its sign, and their range is 22% of their mean.", "energies_relative_to_that_in_the_terrace_eV": {"in the edge": {"r²SCAN+rVV10": -0.42, "PBEsol": -0.38, "RPBE": -0.33}, "in the foot": {"r²SCAN+rVV10": 1.1, "PBEsol": 0.97, "RPBE": 0.81}, "added against the step": {"r²SCAN+rVV10": -0.18, "PBEsol": -0.12, "RPBE": -0.11}, "added on the terrace": {"r²SCAN+rVV10": 0.57, "PBEsol": 0.66, "RPBE": 0.52}}, "lowest_at_the_step": {"r²SCAN+rVV10": "in the edge", "PBEsol": "in the edge", "RPBE": "in the edge"}, "check_of_the_k_mesh": "On the relaxations' mesh, which is about 2.1 times as coarse each way, PBEsol's binding changes by -206 meV (54%), and its energies relative to the terrace by up to 206 meV.", "log10_of_the_ratio_of_the_best_step_site's_occupancy_to_the_best_terrace_site's": {"25 °C": {"r²SCAN+rVV10": 7.1, "PBEsol": 6.4, "RPBE": 5.7}, "200 °C": {"r²SCAN+rVV10": 4.5, "PBEsol": 4.1, "RPBE": 3.6}, "400 °C": {"r²SCAN+rVV10": 3.1, "PBEsol": 2.8, "RPBE": 2.5}}, "change_in_the_step's_energy_at_this_coverage_meV_per_ang": {"r²SCAN+rVV10": -55, "PBEsol": -50, "RPBE": -43}, "clean_step_energy_from_thicker_slabs_meV_per_ang": {"r²SCAN+rVV10": 125, "PBEsol": 119, "RPBE": 84}, "sites": [{"site": 1, "place": "in the terrace", "nearest_atoms": "6 Cu of the terrace at 2.62 Å and 3 Cu beneath the surface at 2.94 to 2.95 Å", "above_the_terrace's_plane_ang": 0.5, "energy_relative_to_that_in_the_terrace_eV": {"r²SCAN+rVV10": 0.0, "PBEsol": 0.0, "RPBE": 0.0}, "change_in_the_work_function_eV": {"PBEsol": -0.11}, "neighbours_from_the_guest_ang": ["Cu 2.56 -0.01 -0.53", "Cu -2.56 -0.01 -0.53", "Cu 1.29 -2.23 -0.50", "Cu -1.29 -2.23 -0.50", "Cu 1.28 2.22 -0.54", "Cu -1.28 2.22 -0.54", "Cu 1.25 0.70 -2.57", "Cu -1.25 0.70 -2.57", "Cu 0.00 -1.47 -2.55"]}, {"site": 2, "place": "in the edge", "nearest_atoms": "2 Cu of the edge at 2.60 Å, 2 Cu of the terrace at 2.67 Å, 2 Cu of the foot at 2.71 Å and 1 Cu beneath the surface at 2.80 Å", "beyond_the_edge_ang": 0.09, "above_the_edge_ang": 0.24, "energy_relative_to_that_in_the_terrace_eV": {"r²SCAN+rVV10": -0.42, "PBEsol": -0.38, "RPBE": -0.33}, "neighbours_from_the_guest_ang": ["Cu 2.57 -0.18 -0.36", "Cu -2.57 -0.18 -0.36", "Cu -1.27 -2.34 -0.30", "Cu 1.27 -2.34 -0.30", "Cu -1.26 0.71 -2.29", "Cu 1.26 0.71 -2.29", "Cu 0.00 -1.52 -2.35"]}, {"site": 3, "place": "in the foot", "nearest_atoms": "2 Cu of the terrace at 2.53 Å, 2 Cu of the edge at 2.55 Å, 2 Cu of the foot at 2.59 Å and 5 Cu beneath the surface at 2.76 to 2.91 Å", "beyond_the_edge_ang": 0.97, "above_the_edge_ang": -1.74, "energy_relative_to_that_in_the_terrace_eV": {"r²SCAN+rVV10": 1.1, "PBEsol": 0.97, "RPBE": 0.81}, "neighbours_from_the_guest_ang": ["Cu 1.32 2.13 -0.36", "Cu -1.32 2.13 -0.36", "Cu 1.32 -1.22 1.80", "Cu -1.32 -1.22 1.80", "Cu 2.57 -0.17 -0.26", "Cu -2.57 -0.17 -0.26", "Cu 1.28 0.50 -2.40", "Cu -1.28 0.50 -2.40", "Cu 1.28 -2.46 -0.35", "Cu -1.28 -2.46 -0.35", "Cu 0.00 -1.68 -2.37"]}, {"site": 4, "place": "added against the step", "nearest_atoms": "2 Cu of the edge at 2.60 Å, 2 Cu of the terrace at 2.60 Å and 1 Cu of the foot at 2.67 Å", "beyond_the_edge_ang": 2.19, "above_the_edge_ang": 0.09, "energy_relative_to_that_in_the_terrace_eV": {"r²SCAN+rVV10": -0.18, "PBEsol": -0.12, "RPBE": -0.11}, "neighbours_from_the_guest_ang": ["Cu -1.29 0.78 -2.12", "Cu -1.28 -2.26 -0.17", "Cu 1.29 0.78 -2.12", "Cu 1.28 -2.26 -0.17", "Cu 0.00 -1.46 -2.23"]}, {"site": 5, "place": "added on the terrace, in an hcp hollow", "nearest_atoms": "3 Cu of the terrace at 2.50 to 2.52 Å", "above_the_terrace's_plane_ang": 1.95, "energy_relative_to_that_in_the_terrace_eV": {"r²SCAN+rVV10": 0.57, "PBEsol": 0.66, "RPBE": 0.52}, "neighbours_from_the_guest_ang": ["Cu -1.32 -0.74 -1.99", "Cu 1.32 -0.74 -1.99", "Cu 0.00 1.53 -2.00"]}, {"site": 6, "place": "added on the terrace, in an fcc hollow", "nearest_atoms": "3 Cu of the terrace at 2.50 to 2.51 Å", "above_the_terrace's_plane_ang": 1.93, "energy_above_this_place's_lowest_in_the_relaxations_eV": {"PBEsol": 0.02}}], "clean_slab_in_PBEsol": {"work_function_eV": 4.75, "atom_of_the_terrace": {"neighbours_within_3.0_ang": 9, "filled_d_states'_centre_relative_to_the_Fermi_level_eV": -2.59}, "atom_of_the_foot": {"neighbours_within_3.0_ang": 11, "filled_d_states'_centre_relative_to_the_Fermi_level_eV": -2.82}, "atom_of_the_edge": {"neighbours_within_3.0_ang": 7, "filled_d_states'_centre_relative_to_the_Fermi_level_eV": -2.44}}, "bulk_lattices_ang": {"r²SCAN+rVV10": {"a": 3.571}, "PBEsol": {"a": 3.57}, "RPBE": {"a": 3.677}}, "doubts": ["Some of these results are doubtful; see the notes after them."], "notes_on_the_results": {"doubts": ["The binding is unusually sensitive to the k-mesh."]}, "run_times": ["r²SCAN+rVV10 fit of a bulk lattice, in VASP (1 atoms): 269 s on 16 vCPUs (AMD EPYC).", "PBEsol fit of a bulk lattice, in VASP (1 atoms): 50 s on 16 vCPUs (AMD EPYC).", "RPBE fit of a bulk lattice, in VASP (1 atoms): 55 s on 16 vCPUs (AMD EPYC).", "PBEsol relaxation of a slab, in VASP (27 atoms): 444 s on 16 vCPUs (AMD EPYC).", "PBEsol relaxation of a slab, in VASP, 6 runs (81 to 82 atoms): 692 to 1,344 s each on 32 vCPUs (AMD EPYC, Intel Xeon).", "PBEsol single point of a slab, in VASP, 6 runs (81 to 82 atoms): 905 to 1,978 s each on 32 vCPUs (AMD EPYC, Intel Xeon).", "r²SCAN+rVV10 single point of a slab, in VASP, 5 runs (81 to 82 atoms): 1,951 to 2,599 s each on 32 vCPUs (AMD EPYC, Intel Xeon).", "RPBE single point of a slab, in VASP, 5 runs (81 to 82 atoms): 1,155 to 1,882 s each on 32 vCPUs (AMD EPYC, Intel Xeon)."]}